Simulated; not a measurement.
{"material": "amorphous Si₆₄Al₃₆ oxide", "family": "silicate, aluminate and oxynitride glasses", "design": {"Al": 36, "Mg": 0, "Sr": 0, "La": 0, "Y": 0, "Sc": 0, "Ta": 0, "Ti": 0, "nitrogen": 0}, "nominal_atomic_percent": {"Si": 22.7, "Al": 12.77, "O": 64.54}, "method": "One small cell of this glass, which a learned potential quenched from the melt. r²SCAN in the DFT code relaxed the atoms without spin, in a cell whose volume the potential had set, and HSE06 was run on the result. A gap lies between a cell's highest filled and lowest empty levels at Γ, so tail and defect states count. The formation energy is from the elements' crystals and O₂ and N₂ molecules, with no correction. The quench is many orders of magnitude faster than any real melt's, and the glass has no hydrogen or pores, so a deposited film may be denser or lighter. This composition may crystallise or unmix when it is really melted.", "check_against_measurements": "None of these values has been checked against measurements.", "atoms_in_the_cell": {"Al": 10, "O": 51, "Si": 18}, "shows_crystalline_order": false, "formation_energy_ev_per_atom": -2.977, "r2scan_gap_ev": 5.302, "hse06_gap_ev": 6.42, "relaxation": {"converged": true, "steps": 4, "energy_change_ev": -0.066, "largest_force_left_ev_per_angstrom": 0.073}, "structure_from_the_learned_potential": {"cubic_cell_side_angstrom": 10.375, "positions_angstrom": {"Al": [[5.553, 5.711, 3.156], [10.095, 5.754, 4.711], [1.905, 8.658, 1.622], [2.962, 5.888, 0.666], [2.051, 4.585, 5.465], [1.644, 7.918, 5.968], [6.77, 3.739, 4.708], [6.731, 5.626, 8.23], [2.984, 7.468, 8.831], [4.881, 8.043, 6.817]], "O": [[4.05, 0.383, 9.965], [8.949, 6.437, 5.805], [8.417, 10.045, 5.916], [3.06, 3.835, 4.284], [2.463, 7.839, 3.043], [4.621, 6.764, 4.123], [0.376, 4.075, 9.26], [0.204, 8.582, 1.609], [0.016, 10.32, 7.51], [7.211, 8.121, 4.64], [1.863, 4.65, 1.038], [2.754, 4.295, 7.017], [8.347, 5.035, 8.171], [6.598, 0.353, 4.212], [5.342, 4.592, 7.964], [6.483, 6.867, 6.875], [3.327, 8.418, 5.58], [9.585, 2.936, 7.177], [3.776, 6.674, 7.248], [8.331, 3.097, 4.814], [1.351, 6.276, 5.323], [2.156, 2.239, 10.328], [8.085, 4.207, 1.453], [9.82, 8.589, 9.441], [6.859, 6.43, 2.019], [10.318, 1.348, 5.258], [2.496, 7.588, 0.231], [8.089, 9.153, 1.06], [4.431, 8.605, 8.569], [8.077, 1.44, 1.198], [4.31, 1.578, 3.458], [5.27, 8.375, 0.61], [0.501, 9.049, 5.349], [6.829, 5.511, 4.598], [1.604, 10.171, 9.464], [5.404, 2.99, 5.46], [8.484, 2.863, 9.563], [5.908, 0.333, 1.739], [1.57, 8.128, 7.844], [6.552, 10.243, 9.698], [3.262, 5.662, 9.301], [5.82, 9.43, 6.383], [9.359, 5.823, 3.148], [0.338, 4.049, 5.105], [6.4, 6.389, 9.74], [4.586, 5.966, 1.438], [2.391, 10.333, 1.53], [5.547, 3.928, 3.215], [4.553, 9.322, 3.439], [10.292, 2.849, 1.156], [9.004, 6.687, 0.669]], "Si": [[9.298, 3.799, 8.51], [5.312, 0.326, 3.218], [5.082, 9.533, 9.795], [7.219, 0.123, 0.821], [5.812, 6.861, 0.733], [0.598, 9.308, 8.589], [3.849, 5.114, 7.832], [9.702, 2.809, 5.582], [9.392, 8.281, 0.622], [6.996, 9.615, 5.325], [2.533, 0.666, 0.108], [8.717, 2.846, 0.784], [3.723, 8.076, 3.988], [10.008, 10.259, 5.926], [8.447, 5.752, 1.849], [7.421, 6.763, 5.498], [1.117, 3.473, 0.239], [4.434, 3.036, 4.151]]}}, "structure_relaxed_by_dft": {"cubic_cell_side_angstrom": 10.375, "positions_angstrom": {"Al": [[5.54, 5.691, 3.169], [10.093, 5.743, 4.697], [1.886, 8.674, 1.63], [2.955, 5.892, 0.662], [2.062, 4.575, 5.455], [1.649, 7.922, 5.971], [6.744, 3.723, 4.736], [6.74, 5.634, 8.238], [2.989, 7.48, 8.838], [4.887, 8.064, 6.823]], "O": [[4.035, 0.374, 9.982], [8.953, 6.408, 5.801], [8.412, 10.061, 5.909], [3.066, 3.826, 4.267], [2.459, 7.826, 3.032], [4.593, 6.74, 4.137], [0.387, 4.093, 9.295], [0.185, 8.574, 1.615], [0.001, 10.322, 7.511], [7.234, 8.115, 4.648], [1.875, 4.643, 1.067], [2.762, 4.312, 7.01], [8.354, 5.03, 8.182], [6.607, 0.348, 4.19], [5.35, 4.62, 7.928], [6.499, 6.879, 6.879], [3.315, 8.431, 5.555], [9.672, 2.974, 7.182], [3.77, 6.703, 7.248], [8.318, 3.111, 4.88], [1.354, 6.274, 5.31], [2.162, 2.237, 10.341], [8.1, 4.218, 1.397], [9.807, 8.587, 9.436], [6.847, 6.42, 2.03], [10.325, 1.346, 5.263], [2.489, 7.594, 0.235], [8.093, 9.171, 1.056], [4.443, 8.619, 8.572], [8.074, 1.443, 1.186], [4.307, 1.555, 3.453], [5.253, 8.382, 0.607], [0.488, 9.038, 5.342], [6.805, 5.502, 4.616], [1.57, 10.168, 9.506], [5.381, 2.943, 5.462], [8.522, 2.84, 9.538], [5.901, 0.331, 1.723], [1.571, 8.143, 7.844], [6.547, 10.254, 9.694], [3.276, 5.675, 9.297], [5.81, 9.441, 6.353], [9.347, 5.806, 3.136], [0.353, 4.04, 5.07], [6.39, 6.389, 9.752], [4.571, 5.987, 1.453], [2.384, 10.339, 1.55], [5.546, 3.908, 3.23], [4.587, 9.287, 3.425], [10.296, 2.841, 1.165], [8.99, 6.694, 0.655]], "Si": [[9.332, 3.808, 8.516], [5.314, 0.313, 3.213], [5.082, 9.549, 9.802], [7.214, 0.131, 0.81], [5.797, 6.864, 0.74], [0.589, 9.319, 8.592], [3.855, 5.136, 7.822], [9.72, 2.814, 5.584], [9.388, 8.283, 0.613], [6.998, 9.614, 5.304], [2.521, 0.663, 0.126], [8.732, 2.84, 0.759], [3.715, 8.071, 3.982], [10.006, 10.26, 5.929], [8.441, 5.75, 1.834], [7.427, 6.755, 5.5], [1.126, 3.469, 0.263], [4.429, 3.007, 4.153]]}}, "run_times": ["a learned potential's quench at 7 K/ps in LAMMPS, 4 melts to a run, 4 runs (398 to 403 atoms): 3,020 to 3,591 s each on 4 vCPUs (AMD EPYC, Intel Xeon).", "a learned potential's quench of 6 small cells in LAMMPS (79 atoms): 201 s on 4 vCPUs (Intel Xeon).", "r²SCAN relaxation, 6 runs (79 atoms): 16 to 26 s each on 16 vCPUs (AMD EPYC, Intel Xeon).", "r²SCAN single point, 6 runs (79 atoms): 4 to 8 s each on 16 vCPUs (AMD EPYC, Intel Xeon).", "HSE06 single point, 6 runs (79 atoms): 10 to 20 s each on 16 vCPUs (AMD EPYC, Intel Xeon)."]}